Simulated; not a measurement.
{"series": "Adsorption of the methylaluminium chlorides on amorphous Al₂O₃ with 7.2 OH per nm², beyond DFT", "what_changes": "the number of Cl", "about": "These values are gathered from the members' own records, and the series may have further members that aren't given here. A pair of members is compared in the methods that have both. The methods disagree on it if two put it in opposite orders, each by more than any stated margin, and it's otherwise too close to tell if one is within that margin. Signs are counted likewise. A percentage is null where the mean size is within the margin. Agreement between methods doesn't show that they're right.", "quantities": [{"quantity": "adsorption energy, in eV", "methods_and_checks": ["Plane-wave PAW DFT, with one adsorbate in a periodic slab's cell. A learned potential proposed the poses, r²SCAN+rVV10 relaxed the best, and the other functionals took its lowest structure, which they relaxed again on metals and left as it was elsewhere, so another form may be lower in them. Each value is for the lowest structure found in which the adsorbate stays whole, counted from the clean slab and the free adsorbate, and is negative for binding. A member that reacted in every start, or in effect in its lowest structure, is missing. Reactions weren't searched for and no barrier was calculated, so a member with no remark on a lower product may be only metastable too. Members can also differ in their cell, as each one's coverage shows, and unlike surfaces in their slab's thickness and in how fully they're ended. The methods beyond DFT are single points on r²SCAN+rVV10's structures. The RPA takes the whole slab and PBEsol's orbitals, and rSE adds renormalised single excitations. A CCSD(T)-corrected value is RPA+rSE's on the slab, or failing that r²SCAN+rVV10's, plus CCSD(T)'s difference from it on a capped cluster."], "members": [{"member": "AlMe3", "note": "0.9 per nm²; Al bonded to the surface's O at 1.90 Å, with 1 O–H bond of the slab opened; counted from a metastable form of the clean slab; counted from the monomer, though its vapour can be largely dimers; the search also met a lower product of a reaction, at -1.95 eV in r²SCAN+rVV10; in r²SCAN+rVV10 its class is unchecked against measurements; in RPA+rSE its class is unchecked against measurements", "RPA+rSE": -1.8, "RPA": -1.61, "r²SCAN+rVV10": -1.9, "rev-vdW-DF2": -1.6, "RPBE-D3": -1.59, "HSE06-D3": -1.93, "ωB97M-V": -1.89}, {"member": "AlMe2Cl", "note": "0.9 per nm²; Al bonded to the surface's O at 1.84 Å, hydrogen-bonded, with 1 O–H bond of the slab opened; counted from a metastable form of the clean slab; counted from the monomer, though its vapour can be largely dimers; in r²SCAN+rVV10 its class is unchecked against measurements; in RPA+rSE its class is unchecked against measurements", "RPA+rSE": -2.13, "RPA": -2.01, "r²SCAN+rVV10": -2.25, "rev-vdW-DF2": -1.94, "RPBE-D3": -1.88, "HSE06-D3": -2.32, "ωB97M-V": -2.28}, {"member": "AlCl3", "note": "0.9 per nm²; Al bonded to the surface's O at 1.80 Å, hydrogen-bonded, with 1 O–H bond of the slab opened, reaching below the outermost atoms; counted from a metastable form of the clean slab; counted from the monomer, though its vapour can be largely dimers; in r²SCAN+rVV10 its class is unchecked against measurements; in RPA+rSE its class is unchecked against measurements", "RPA+rSE": -2.63, "RPA": -2.51, "r²SCAN+rVV10": -2.77, "rev-vdW-DF2": -2.41, "RPBE-D3": -2.32, "HSE06-D3": -2.86, "ωB97M-V": -2.8}], "agreement": {"margin": 0.05, "all methods": {"on_each_member's_sign": {"agree": 3, "disagree": 0}, "on_each_pair's_order": {"agree": 3, "disagree": 0}}, "RPA against RPA+rSE": {"on_each_member's_sign": {"agree": 3, "disagree": 0}, "on_each_pair's_order": {"agree": 3, "disagree": 0}, "mean_difference": 0.143, "mean_absolute_difference_as_percent_of_the_mean_size": 6.6, "mean_absolute_difference_in_changes_between_members_as_percent_of_their_mean_size": 8.4}, "r²SCAN+rVV10 against RPA+rSE": {"on_each_member's_sign": {"agree": 3, "disagree": 0}, "on_each_pair's_order": {"agree": 3, "disagree": 0}, "mean_difference": -0.12, "mean_absolute_difference_as_percent_of_the_mean_size": 5.5, "mean_absolute_difference_in_changes_between_members_as_percent_of_their_mean_size": 4.8}, "rev-vdW-DF2 against RPA+rSE": {"on_each_member's_sign": {"agree": 3, "disagree": 0}, "on_each_pair's_order": {"agree": 3, "disagree": 0}, "mean_difference": 0.203, "mean_absolute_difference_as_percent_of_the_mean_size": 9.3, "mean_absolute_difference_in_changes_between_members_as_percent_of_their_mean_size": 3.6}, "RPBE-D3 against RPA+rSE": {"on_each_member's_sign": {"agree": 3, "disagree": 0}, "on_each_pair's_order": {"agree": 3, "disagree": 0}, "mean_difference": 0.257, "mean_absolute_difference_as_percent_of_the_mean_size": 11.7, "mean_absolute_difference_in_changes_between_members_as_percent_of_their_mean_size": 12.0}, "HSE06-D3 against RPA+rSE": {"on_each_member's_sign": {"agree": 3, "disagree": 0}, "on_each_pair's_order": {"agree": 3, "disagree": 0}, "mean_difference": -0.183, "mean_absolute_difference_as_percent_of_the_mean_size": 8.4, "mean_absolute_difference_in_changes_between_members_as_percent_of_their_mean_size": 12.0}, "ωB97M-V against RPA+rSE": {"on_each_member's_sign": {"agree": 3, "disagree": 0}, "on_each_pair's_order": {"agree": 3, "disagree": 0}, "mean_difference": -0.137, "mean_absolute_difference_as_percent_of_the_mean_size": 6.2, "mean_absolute_difference_in_changes_between_members_as_percent_of_their_mean_size": 9.6}}}]}